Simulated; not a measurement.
{"reaction": "MoF6 + HN(CH3)2 → Mo(N(CH3)2)F5 + HF", "what": "Protolysis in the gas: the N(CH3)2 of HN(CH3)2 takes the place of F on Mo, and that leaves with its H.", "about": "One reaction of two uncharged molecules in the gas. The first is a precursor for atomic layer or chemical vapour deposition, a fragment of one or the product of its earlier exchanges, and the other a co-reactant, etchant, by-product or radical that it may meet. Such reactions run where doses overlap, and are only analogues of those on a surface. The reaction was listed by rule, so the same pair may react faster in another way, and its molecules may never have been made. Each is taken as a monomer, though some, such as BH3 and many of Al's, dimerise. Formulas show which atoms are joined, and no multiple bonds.", "method": {"program": "PySCF 2.15.1, in Gaussian basis sets with density fitting. Elements beyond Kr have scalar-relativistic core potentials, and lighter ones no relativity.", "search": "The learned potential OrbMol-v2 searched each molecule's shapes, conformers and spins. It sought the path from random guesses with the bonds half made, and by drawing the free molecules together, and followed each saddle down on both sides. Isomers of one complex are taken to interconvert freely.", "structures": "The lowest few forms of each molecule and the lowest path's saddles were relaxed in ωB97X-D3(BJ), in def2-TZVP with def2-SVP on C and H. So were that path's intermediates, and the reactants' complex and the deepest one where the potential binds them by over 34 kJ/mol, in one whole spin. That functional also gave the harmonic vibrations (by finite differences), the dipoles, the Mayer bond orders and the Hirshfeld charges, whose free atoms are spherical, spin-restricted Hartree–Fock ones.", "energies": "Single points on those structures in def2-TZVPD, with no counterpoise correction. ωB97M-V is the main method, and each molecule has the spin that is lowest in it. Open shells are unrestricted, and so is a singlet saddle, pair's complex or molecule with a partly filled d shell, where ωB97X-D3(BJ) finds that lower. Those states were tested for stability only in that functional, from which the others start. The d⁰ molecules of Cr, Ru and Os were tested too, unless a doubt says otherwise, but are taken as open shells only where all four functionals prefer that by 8 kJ/mol or more, since exact exchange favours it. Other singlet molecules are restricted and untested. r²SCAN has no exact exchange, and usually puts barriers too low. Spin–orbit coupling is left out, but for the levels of free O, OH and halogen atoms, which are from separate first-order PBE0 runs in our DFT code.", "CCSD(T)": "On restricted Hartree–Fock orbitals with a frozen core, in def2-TZVPP, plus MP2's change on going to def2-QZVPP. It isn't extrapolated to a complete basis. Transition metals' outer s and p shells, and the d shells of Ga to Br and In to I, are correlated in these valence bases with no counterpoise correction, which overbinds their saddles and complexes (by up to 26 kJ/mol, or 39%, in a few tests in MP2).", "thermal_terms": "Ideal gases at 1 bar, of rigid rotors with unscaled harmonic vibrations, each in one conformer. The entropy of modes under about 100 cm⁻¹ is damped by Grimme's formula. All the methods share these terms.", "rates": "Transition-state theory from the free reactants over each saddle, with Eckart's tunnelling. That is in series with their meeting, as hard spheres 5 Å across, and with the products' parting, by detailed balance with such a meeting (or for a single product, with its falling apart at kT/h). They're forward rates, in the limit of high pressure, with any complex in a steady state. An error of 10 kJ/mol changes one eightfold at 300 °C. The shared entropies' error can be tenfold too, and isn't in the spread."}, "known_errors": ["Against measurements on small molecules, ωB97M-V missed three of our five marks. Its reaction enthalpies are off by 7 kJ/mol on average (8%) in 27 cases with no transition metal, which passed, and by 20 (24%) in 14 with one, which missed. Its 16 rates of abstraction are off threefold on average, which passed. Its 12 other rates are off twentyfold, and their changes between like cases by 106%, which missed. The worst are its only two of transition metals: Ti(NMe2)4 with NH3 is ten million times too slow, for no known reason, and Fe(CO)4 with H2, which changes spin, 20,000 times too fast. Its 20 activation energies are off by 7 kJ/mol (42%), which missed. In that order CCSD(T), which lacks that Ti case, is off by 6%, 16%, elevenfold, eightfold and 21%. Four more cases have no calculated rate. Nearly all the rates are of silanes and germanes, and none is of Mo, W, Ru, Rh or Ir, nor of an exchange between centres, a silylation, an addition to an oxo or a transfer of O.", "In 47 random cases with a rate, most of them small, a separate search from other random starts gave one over ten times higher in 1 (2%), by 300,000 times, and over ten times lower in 2.", "DFT refines only the potential's lowest saddle for a stage, unless that fails. "], "molecules": {"MoF6": {"spin": "singlet", "reacting_bonds": ["Mo–F 1.82 Å, order 0.97"], "charges_e": ["Mo +1.15"], "dipole_D": 0.0, "symmetry_number": 24}, "HN(CH3)2": {"spin": "singlet", "reacting_bonds": ["H–N 1.01 Å, order 0.98"], "dipole_D": 1.07, "symmetry_number": 1}, "Mo(N(CH3)2)F5": {"spin": "singlet", "reacting_bonds": ["Mo–N 1.89 Å, order 1.25"], "charges_e": ["Mo +1.03"], "dipole_D": 6.36, "symmetry_number": 2}, "HF": {"spin": "singlet", "reacting_bonds": ["H–F 0.93 Å, order 0.97"], "dipole_D": 1.9, "symmetry_number": 1}}, "reaction_enthalpy_at_298_K_kJ_mol": {"ωB97M-V": -11.0, "PW6B95-D3(BJ)": -22.0, "PBE0-D3(BJ)": -18.0, "r²SCAN-D4": -6.3, "CCSD(T)": -42.8, "range": "36.5 kJ/mol, 182% of their mean size", "signs": "agree"}, "of_which_zero_point_kJ_mol": -10.4, "reaction_entropy_at_298_K_J_mol_K": 2.8, "ωB97M-V_reaction_free_energy_at_1_bar_kJ_mol": {"100 °C": -11.1, "200 °C": -10.2, "300 °C": -9.4, "400 °C": -8.6}, "paths": [{"whole_spin": "singlet", "tries": 128, "path": "The lowest found. A lower one may exist.", "stages": [{"imaginary_mode_cm-1": "260i", "enthalpy_over_the_free_reactants_at_298_K_kJ_mol": {"ωB97M-V": 47.5, "PW6B95-D3(BJ)": 44.9, "PBE0-D3(BJ)": 45.6, "r²SCAN-D4": 40.7, "CCSD(T)": 34.5, "range": "13.0 kJ/mol, 30% of their mean size", "signs": "agree"}, "of_which_zero_point_kJ_mol": 0.8, "entropy_at_298_K_J_mol_K": -168.9, "parting": ["Mo–F 2.50 Å, order 0.35", "H–N 1.46 Å, order 0.21"], "forming": ["Mo–N 2.08 Å, order 0.93", "H–F 1.02 Å, order 0.72"], "charge_on_the_first_reactants_atoms_e": -0.13, "structure_Å": "Mo 0.00 0.00 0.00; F -1.78 -0.21 -0.36; F -0.28 -1.44 1.10; F 0.25 -1.10 -1.43; F -0.56 1.73 -0.37; F 0.58 0.75 1.56; F 2.18 -1.16 0.39; C 2.25 2.02 -0.14; H 1.54 2.85 -0.19; H 2.48 1.79 0.91; H 3.18 2.31 -0.65; N 1.72 0.82 -0.82; H 2.33 -0.38 -0.25; C 1.66 1.06 -2.27; H 2.64 1.41 -2.61; H 0.92 1.85 -2.51; H 1.41 0.14 -2.81"}], "lowest_complexes_found": [{"what": "the reactants' complex", "enthalpy_over_the_free_reactants_at_298_K_kJ_mol": {"ωB97M-V": -76.1, "PW6B95-D3(BJ)": -78.4, "PBE0-D3(BJ)": -69.7, "r²SCAN-D4": -76.7, "range": "8.7 kJ/mol, 12% of their mean size", "signs": "agree"}, "entropy_at_298_K_J_mol_K": -180.9, "parting": ["Mo–F 1.87 Å, order 0.92", "H–N 1.02 Å, order 0.94"], "forming": ["Mo–N 2.31 Å, order 0.57", "H–F 2.21 Å, order 0.00"], "charge_on_the_first_reactants_atoms_e": -0.26}]}], "rates": {"°C": [100, 200, 300, 400], "log10_rate_constant_cm3_per_molecule_and_s": {"ωB97M-V": [-21.9, -20.3, -19.3, -18.5], "PW6B95-D3(BJ)": [-21.5, -20.1, -19.0, -18.3], "PBE0-D3(BJ)": [-21.6, -20.1, -19.1, -18.4], "r²SCAN-D4": [-21.0, -19.6, -18.7, -18.0], "CCSD(T)": [-20.1, -18.9, -18.1, -17.5], "range": [1.8, 1.4, 1.2, 1.0]}, "ωB97M-V_log10_chance_per_collision": [-12.5, -10.9, -9.9, -9.2], "ωB97M-V_limited_at_300_°C_by": "a saddle", "ωB97M-V_tunnelling_factor_at_the_highest_saddle": [1.0, 1.0, 1.0, 1.0]}, "run_times": ["search over shapes, conformers and spins, with the learned potential OrbMol-v2, 4 runs (2 to 15 atoms): 12 to 53 s each on 4 vCPUs (AMD EPYC).", "ωB97X-D3(BJ) relaxations and vibrations, and single points in four functionals, in PySCF, 2 runs (7 to 15 atoms): 222 to 1,291 s each on 8 vCPUs (AMD EPYC, Intel Xeon).", "ωB97X-D3(BJ) relaxations and vibrations, and single points in four functionals, in PySCF, 2 runs (2 to 10 atoms): 10 to 95 s each on 4 vCPUs (AMD EPYC).", "search for a reaction's path, with the learned potential OrbMol-v2, 2 runs (17 atoms): 491 to 616 s each on 16 vCPUs (AMD EPYC).", "ωB97X-D3(BJ) saddle search and vibrations, and single points in four functionals, in PySCF (17 atoms): 996 s on 16 vCPUs (AMD EPYC).", "ωB97X-D3(BJ) relaxation of a complex, its vibrations, and single points in four functionals, in PySCF (17 atoms): 1,079 s on 16 vCPUs (AMD EPYC).", "CCSD(T) in a triple-zeta basis, and MP2 in that and a quadruple-zeta one, in PySCF, 2 runs (15 to 17 atoms): 3,437 to 6,788 s each on 32 vCPUs (AMD EPYC).", "CCSD(T) in a triple-zeta basis, and MP2 in that and a quadruple-zeta one, in PySCF (7 atoms): 585 s on 16 vCPUs (AMD EPYC).", "CCSD(T) in a triple-zeta basis, and MP2 in that and a quadruple-zeta one, in PySCF, 2 runs (2 to 10 atoms): 4 to 91 s each on 4 vCPUs (AMD EPYC)."]}